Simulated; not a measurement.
{"formula": "FrAt2", "space_group": "C2/m", "property": "relaxed structure and formation energy", "method": {"name": "r²SCAN+rVV10", "program": "our DFT code", "known_error": "On compounds with a large volume per atom in our tests, it missed measured formation enthalpies by 0.06 eV per atom and volumes by 1.7% on average."}, "notes": ["A learned potential took the relaxation's first steps, and DFT finished it. No distortion of lower symmetry was looked for, except any that an order of spins or orbitals brings, so the crystal may be unstable against one.", "The values with spin–orbit coupling rest on a further run, with no atom moved. All the others leave it out. In our tests on six compounds, our DFT code and VASP differed by 0.01 eV per atom on average in the coupling's effect on the formation energy.", "The hull is built from a list of measured and predicted phases of these elements, in the same method. Most of those were relaxed by a learned potential and then loosely by DFT, which in a few left the potential's cell as it was.", "A label such as At1 counts that element's sites, in the structure's order.", "Nearly all the compounds of At and Fr from which the hull is built are copies of like elements' compounds, so a missing competing phase is likelier than usual.", "Spin–orbit coupling, left out unless a result names it, is strong in At. In our r²SCAN tests it raised four astatides' formation energies by 0.2 eV per At atom, lowered KAtF₄'s by as much, and narrowed the astatides' gaps by up to 0.9 eV.", "Astatine and francium have no stable isotopes, so this crystal is radioactive.", "Its two gaps alone don't show whether spin–orbit coupling has inverted the bands.", "The gap in r²SCAN+rVV10 is typically 20 to 30% too narrow, by our tests.", "With spin–orbit coupling a gap in r²SCAN+rVV10 is usually too narrow, unless the bands are inverted, so it needn't be nearer the real one than the gap without."], "values": {"formation_energy_eV_per_atom": -1.01, "energy_above_hull_meV_per_atom": 52, "band_gap_eV": 1.1, "gap_is_direct": false, "least_direct_gap_eV": 1.17, "density_g_per_cm3": 5.81, "volume_Å3_per_atom": 61.25, "magnetic_order": "none", "formation_energy_with_spin_orbit_eV_per_atom": -0.928, "band_gap_with_spin_orbit_eV": 0.92, "least_direct_gap_with_spin_orbit_eV": 0.92, "dimensions_of_bonding": 3, "is_polar": false, "nearest_neighbours_Å": {"At–At": 3.11, "Fr–At": 3.95}, "neighbours": {"Fr": "8 At at 3.95 to 4.14 Å", "At1": "1 At at 3.39 Å and 4 Fr (1 at 3.95, 2 at 3.96 and 1 at 3.98 Å)", "At2": "2 At at 3.11 and 3.39 Å (179° apart) and 4 Fr (1 at 4.05 and 3 at 4.14 Å)"}, "lowest_mixture_of_other_formulas": [{"formula": "FrAt3", "space_group": "Pnma", "share_of_atoms": 0.667, "formation_energy_eV_per_atom": -0.815, "structure_is_by_analogy": true}, {"formula": "FrAt", "space_group": "Pm-3m", "share_of_atoms": 0.333, "formation_energy_eV_per_atom": -1.557, "structure_is_by_analogy": true}], "energy_above_that_mixture_meV_per_atom": 52}, "structure": {"cell": {"a": 10.141, "b": 7.327, "c": 9.897, "beta": 91.73}, "sites": [["Fr", "4i", 0.2352, 0, 0.2619], ["At", "4i", 0.1421, 0, 0.6497], ["At", "4i", 0.3883, 0, 0.889]], "relaxed_in": "r²SCAN+rVV10", "before_relaxation": {"source": "a guess, made by putting other elements into another crystal's structure, with its cell estimated from like compounds, by learned potentials and a fit to DFT's volumes", "space_group": "C2/m", "cell": {"a": 10.246, "b": 7.599, "c": 10.176, "beta": 91.32}, "sites": [["Fr", "4i", 0.2209, 0, 0.25], ["At", "4i", 0.1677, 0, 0.6496], ["At", "4i", 0.3986, 0, 0.8883]]}}, "notes_on_the_results": {"notes": ["The formation energy is relative to bcc Fr (a calculated form, as the solid has never been made) and solid At₂ (a calculated form, as the solid has never been made).", "Another structure of this formula, one built by analogy with a form of CsBr₂, in space group C2/m too but with its atoms arranged differently, lies 16 meV per atom below the crystal. That structure has a formation energy of −1.026 eV per atom and 59.0 Å³ per atom, and is listed with 6 atoms in its primitive cell. On its own mesh of k-points, that structure's gap is 1.6 eV in r²SCAN+rVV10.", "No moments survive from a start with parallel spins.", "The band gap is indirect, from a point near k = (0, 0.67, 0.5) to a point near k = (0.17, 0.04, 0.32). The least direct gap lies at a point near k = (0.23, 0.01, 0.26). Here k is in the reciprocal axes of the conventional cell."]}, "run_times": {"relaxation_and_ground_state": ["The learned potential PET-MAD, first guess at the structure, which DFT may not use (6 atoms): 10 s on 4 vCPUs (AMD EPYC).", "Our DFT code, r²SCAN+rVV10 single point, 2 runs (6 atoms): 26 s (18 k-points) and 76 s (30 k-points, spin-polarised) on 4 vCPUs (Intel Xeon).", "Our DFT code, r²SCAN+rVV10 relaxation, unconverged (6 atoms, 30 k-points, 31 steps): 22 min on 4 vCPUs (Intel Xeon).", "Our DFT code, r²SCAN+rVV10 relaxation (6 atoms, 30 k-points, 16 steps): 6.5 min on 4 vCPUs (Intel Xeon).", "Our DFT code, r²SCAN+rVV10 relaxation (6 atoms, 100 k-points, 19 steps): 5.4 min on 16 vCPUs (Intel Xeon).", "Our DFT code, r²SCAN+rVV10 single point with band energies (6 atoms, 30 k-points, bands at 72 k-points): 33 s on 16 vCPUs (Intel Xeon).", "Our DFT code, r²SCAN+rVV10 single point with band energies, 2 runs (6 atoms, 30 k-points): 34 s (bands at 15 k-points) and 36 s (bands at 28 k-points) on 4 vCPUs (Intel Xeon).", "Our DFT code, r²SCAN+rVV10+SOC single point with band energies, 2 runs (6 atoms, 18 k-points): 45 s (bands at 12 k-points) and 13 min (with a search for the band edges over many further k-points) on 16 vCPUs (Intel Xeon).", "Together these used 7.3 vCPU-hours."]}}